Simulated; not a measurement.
{"formula": "La3Bi2Se", "space_group": "Immm", "property": "Bader charges", "method": {"name": "r²SCAN+rVV10, with Bader's analysis of the density", "program": "our DFT code", "known_error": "In our tests on over 100 crystals, our DFT code's and VASP's mean charges of an element differed by 0.01 e in the median, and by about 0.3 e at most, in perchlorates, where our DFT code's match a calculation with all the electrons."}, "notes": ["A Bader charge is not an oxidation state: in a salt it's usually smaller, and in an alloy it also counts how the atoms share the space.", "Our own script averages the atoms' charges, and gives any maximum of the density on a bond between two like atoms of a non-metal or metalloid to those atoms.", "Electrons between the atoms, as in an electride, count as an atom's unless the density has a maximum there.", "The values leave out spin–orbit coupling."], "structure": {"cell": {"a": 4.563, "b": 6.47, "c": 13.658}, "sites": [["La", "2a", 0, 0, 0], ["La", "4i", 0, 0, 0.3415], ["Bi", "4j", 0.5, 0, 0.1696], ["Se", "2d", 0.5, 0, 0.5]], "relaxed_in": "r²SCAN+rVV10", "starting_structure": "a guess, made by putting other elements into a known structure and scaling its cell"}, "values": {"mean_charges_e": {"La": 1.55, "Bi": -1.61, "Se": -1.45}, "mean_basin_volumes_Å3": {"La": 24.8, "Bi": 45.5, "Se": 36.4}}, "ground_state": {"method": "r²SCAN+rVV10", "program": "our DFT code", "energy_above_hull_meV_per_atom": 19, "magnetic_order": "none"}, "run_times": {"this_property": ["Our DFT code, r²SCAN+rVV10 single point with Bader charges (6 atoms, 480 k-points): 25 s on 4 vCPUs (AMD EPYC)."]}}